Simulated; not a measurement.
{"material": "P2₁/m V₂O₅(001) on I4/m CsAgO(110)", "family": "junctions of semiconductors and insulators", "design": {"substrate": "CsAgO", "film": "V2O5", "fit": 1}, "method": "One abrupt interface between two stoichiometric slabs in vacuum, at 0 K, with the film strained to the substrate. Indices are on the axes of each space group's standard setting. Each crystal was relaxed beforehand in r²SCAN+rVV10 in VASP. The learned potential PET-MAD ranked its faces and endings, and with D3 chose the arrangement, and but for magnetic metals and some other magnets set the film's thinning and inner displacements and each slab's far face, which DFT holds as they are. r²SCAN+rVV10 in our DFT code (PAW, 480 eV, dipole correction) relaxed up to 6 Å on each side of the interface, and the same atoms of each slab alone, for up to three pairs of endings. The values are those of the pair with the highest work of separation less the cost of its two cuts, which is the potential's less what the bare slabs gain in DFT. Band edges are those of the unstrained bulk crystals in HSE06, plus any spin–orbit shift from r²SCAN in VASP, lined up by the atoms' potentials in each slab's middle, and followed to the interface along any field there.", "check_against_measurements": {"summary": "The valence offsets were compared with published measurements on 103 pairs, whatever face was measured, and the conduction offsets on 40, many of them derived from measured gaps. They were 0.91 and 0.93 eV off (root mean square). Half of the valence offsets were within 0.38 eV, but 19 missed by over 1 eV, and the worst by 3.9 eV. Sorted afterwards, those with a face that is said to be made neutral by a partly filled plane, or with a warning of a field, did no better than predicting no change, and those with a gap of over 6 eV were about 1.2 eV off. The work and the dipole are unchecked. About a fifth of the library was added after this comparison: most of its magnets, ordered alloys and semimetals, every crystal of over 24 atoms, and those with Pr, Nd or a noble gas.", "properties": {"valence offset": {"bar": "missed, with a mean error in a change of 0.92 eV, against a bar of 0.35 and 1.76 for predicting no change", "least_change_taken_as_resolved": "0.95 eV"}, "conduction offset": {"bar": "missed, with a mean error in a change of 0.70 eV, against a bar of 0.35 and 1.42 for predicting no change", "least_change_taken_as_resolved": "0.95 eV"}}}, "known_limit": "Our DFT code often warns that a k-mesh, which is shifted off Γ, lacks the crystal's symmetry. For 107 bulk crystals with that warning, the HSE06 gaps were within 0.1 eV of VASP's. Its effect on the slabs is untested.", "warnings": ["Nothing tests how far the two crystals would react in time, or whether this interface could be grown. Other faces, endings or oxygen contents can give very different values."], "caution": "Some of these results are doubtful; see the notes after them.", "substrate": {"formula": "CsAgO", "space_group": "I4/m", "lattice_lengths_A": [10.12, 10.12, 6.149], "face": "(110)", "cells_in_the_ending": 1, "outer_planes_before_relaxing": "Cs₂AgO₂, Ag₂ at 2.2 Å", "on_the_relaxed_bare_face": "each element's outermost atom lies at a depth of 0.0 Å for Cs, 0.3 Å for Ag and 0.3 Å for O", "hse06_gap_eV": 2.73, "r2scan_rvv10_gap_without_spin_orbit_coupling_eV": 1.8, "spin_orbit_coupling_included": true, "bare_ionisation_energy_eV": 3.8, "bare_electron_affinity_eV": 1.06}, "film": {"formula": "V2O5", "space_group": "P2_1/m", "lattice_lengths_A": [6.248, 3.549, 6.996], "face": "(001)", "cells_in_the_ending": 1, "outer_planes_before_relaxing": "O, VO at 1.5 Å, O₂ at 2.2 Å, V at 2.8 Å", "on_the_relaxed_bare_face": "each element's outermost atom lies at a depth of 0.0 Å for O and 1.5 Å for V", "note": "The lattice lengths are the unstrained crystal's, and the bare levels the strained film's.", "hse06_gap_eV": 2.83, "r2scan_rvv10_gap_without_spin_orbit_coupling_eV": 1.75, "spin_orbit_coupling_included": false, "bare_ionisation_energy_eV": 9.77, "bare_electron_affinity_eV": 6.94}, "fit": "4 cells of V₂O₅(001) on 2 of CsAgO(110), with [100] along [001], in 88.0 Å² and 240 atoms; the film is strained by +0.8% and −1.6% in the plane and +0.8% along its normal", "values": {"valence_offset_eV": -1.75, "conduction_offset_eV": -1.65, "work_of_separation_J_per_m2": 0.66, "shortest_distance_across_A": 2.68, "interface_dipole_eV": 4.22, "alignment": "staggered (type II), with the lower conduction edge in V₂O₅ and the higher valence edge in CsAgO"}, "standard_errors": {"valence_offset_eV": 0.2, "conduction_offset_eV": 0.2, "interface_dipole_eV": 0.2}, "definitions": {"valence_offset_eV": "The film's valence edge less the substrate's.", "conduction_offset_eV": "The film's conduction edge less the substrate's.", "work_of_separation_J_per_m2": "The energy to part the interface into two relaxed slabs, with the film still strained.", "shortest_distance_across_A": "The shortest distance between an atom of the substrate and one of the film.", "interface_dipole_eV": "How far joining raises the film's levels against the substrate's, from where a common vacuum level puts them.", "standard_errors": "Rough allowances for tied endings, a field in a slab, charge in r²SCAN's bands or a semimetal's gap on the k-mesh. They aren't statistical, and leave out the method's own error."}, "search": ["the learned potential PET-MAD, with D3's dispersion, relaxed 32 placings, and has a work of separation of 0.83 J/m² for this one", "CsAgO ends, before relaxing and in one cell of its face, in Cs₂AgO₂, Ag₂ at 2.2 Å", "V₂O₅ ends, before relaxing and in one cell of its face, in O, VO at 1.5 Å, O₂ at 2.2 Å, V at 2.8 Å"], "other_endings": [], "bonding": "shortest distance across 2.68 Å (O–Ag, the film's atom first); contacts within 1.17 times their covalent radii and 0.7 Å of both atoms' shortest: O–Cs 9.1 per nm² at 2.83–3.23 Å", "structure": {"cell_A": [[6.149, 0.0, 0.0], [0.0, 14.312, 0.0], [0.0, 0.0, 56.0]], "symbols": "Cs Cs O Ag O Ag Ag O Ag O Cs Cs Cs Cs O Ag O Ag Ag O Ag O Cs Cs Cs Cs O Ag O Ag Ag O Ag O Cs Cs Cs Cs O Ag O Ag Ag O Ag O Cs Cs Cs Cs O Ag O Ag Ag O Ag O Cs Cs Cs Cs O Ag O Ag Ag O Ag O Cs Cs O O V O O V O O V O O V O O O O V O O V O O V O O V O O O O V O O V O O V O O V O O O O V O O V O O V O O V O O O O V O O V O O V O O V O O O O V O O V O O V O O V O O O O V O O V O O V O O V O O O O V O O V O O V O O V O O O O V O O V O O V O O V O O O O V O O V O O V O O V O O O O V O O V O O V O O V O O O O V O O V O O V O O V O O", "substrate_atoms": 72, "positions_from_the_learned_potential_A": [[0.0, 2.29, 6.87], [3.08, 4.88, 6.88], [3.07, 2.06, 7.24], [0.0, 7.16, 7.22], [0.01, 5.11, 7.25], [3.08, 2.07, 9.28], [6.15, 5.1, 9.29], [3.07, 2.05, 11.33], [3.07, 0.01, 11.34], [6.15, 5.12, 11.34], [6.15, 2.17, 11.45], [3.07, 5.0, 11.46], [3.07, 2.16, 14.28], [0.0, 4.99, 14.29], [6.15, 2.04, 14.39], [3.07, 7.15, 14.4], [3.07, 5.1, 14.41], [0.0, 2.05, 16.44], [3.07, 5.11, 16.45], [6.15, 2.05, 18.49], [6.15, 0.01, 18.5], [3.07, 5.12, 18.5], [3.07, 2.17, 18.61], [6.15, 5.0, 18.61], [0.0, 2.16, 21.43], [3.07, 4.99, 21.44], [3.07, 2.04, 21.45], [0.01, 7.16, 21.5], [0.0, 5.11, 21.47], [3.08, 2.02, 23.51], [6.11, 5.09, 23.52], [3.09, 2.0, 25.5], [3.04, 14.3, 25.61], [6.05, 5.12, 25.52], [5.85, 2.29, 26.84], [3.01, 4.97, 25.87], [3.08, 9.45, 6.87], [0.01, 12.04, 6.88], [6.15, 9.22, 7.24], [3.08, 0.01, 7.22], [3.08, 12.27, 7.25], [0.0, 9.23, 9.28], [3.07, 12.26, 9.29], [6.15, 9.21, 11.33], [6.15, 7.16, 11.34], [3.07, 12.27, 11.34], [3.07, 9.32, 11.45], [6.15, 12.15, 11.46], [0.0, 9.32, 14.28], [3.07, 12.14, 14.29], [3.07, 9.2, 14.39], [6.15, 14.3, 14.4], [0.0, 12.26, 14.41], [3.07, 9.21, 16.44], [6.15, 12.26, 16.45], [3.07, 9.21, 18.49], [3.07, 7.16, 18.5], [6.15, 12.27, 18.5], [6.15, 9.32, 18.61], [3.07, 12.15, 18.61], [3.07, 9.32, 21.43], [0.0, 12.14, 21.44], [0.0, 9.2, 21.47], [3.08, 14.31, 21.46], [3.07, 12.26, 21.45], [6.11, 9.22, 23.53], [3.08, 12.28, 23.51], [6.05, 9.16, 25.52], [6.07, 7.14, 25.6], [3.09, 12.28, 25.5], [3.01, 9.32, 25.87], [5.87, 12.01, 26.81], [5.93, 1.85, 49.13], [3.68, 1.79, 47.75], [5.53, 1.83, 47.63], [5.53, 0.01, 47.04], [1.22, 1.79, 46.84], [2.76, 1.78, 46.3], [3.04, 0.0, 45.85], [4.85, 1.8, 45.4], [5.14, 0.02, 44.95], [0.53, 0.02, 44.42], [2.36, 1.78, 44.2], [2.36, 14.25, 43.62], [4.2, 0.01, 43.51], [5.92, 1.87, 42.11], [2.02, 14.23, 42.09], [3.74, 1.78, 40.68], [5.58, 1.82, 40.57], [5.59, 14.3, 39.97], [1.28, 1.7, 39.82], [2.79, 1.81, 39.24], [3.08, 0.01, 38.78], [4.9, 1.78, 38.36], [5.19, 14.29, 37.9], [0.55, 0.09, 37.32], [2.4, 1.8, 37.17], [2.4, 14.28, 36.57], [4.24, 0.01, 36.46], [5.96, 1.87, 35.05], [2.05, 14.23, 35.04], [3.76, 1.78, 33.63], [5.6, 1.82, 33.54], [5.6, 0.01, 32.92], [1.28, 1.77, 32.73], [2.81, 1.77, 32.21], [3.11, 14.3, 31.73], [4.93, 1.78, 31.26], [5.23, 14.31, 30.89], [0.59, 14.3, 30.33], [2.45, 1.77, 30.14], [2.49, 14.3, 29.55], [4.29, 14.31, 29.35], [1.95, 14.3, 28.05], [5.93, 5.43, 49.13], [3.68, 5.37, 47.75], [5.53, 5.41, 47.63], [5.53, 3.59, 47.04], [1.22, 5.37, 46.84], [2.76, 5.36, 46.3], [3.04, 3.58, 45.85], [4.85, 5.38, 45.4], [5.14, 3.6, 44.95], [0.53, 3.6, 44.42], [2.36, 5.36, 44.2], [2.36, 3.52, 43.62], [4.2, 3.59, 43.51], [5.92, 5.45, 42.11], [2.02, 3.49, 42.09], [3.74, 5.36, 40.68], [5.58, 5.4, 40.57], [5.59, 3.57, 39.97], [1.28, 5.28, 39.82], [2.79, 5.39, 39.24], [3.08, 3.59, 38.78], [4.9, 5.36, 38.36], [5.19, 3.56, 37.9], [0.55, 3.66, 37.32], [2.4, 5.38, 37.17], [2.4, 3.54, 36.57], [4.24, 3.59, 36.46], [5.96, 5.45, 35.05], [2.05, 3.49, 35.04], [3.76, 5.35, 33.63], [5.6, 5.41, 33.54], [5.6, 3.58, 32.92], [1.28, 5.36, 32.73], [2.81, 5.36, 32.2], [3.11, 3.57, 31.73], [4.94, 5.36, 31.27], [5.26, 3.58, 30.93], [0.62, 3.56, 30.36], [2.46, 5.36, 30.13], [2.53, 3.56, 29.6], [4.32, 3.56, 29.39], [2.02, 3.54, 28.1], [5.93, 9.01, 49.13], [3.68, 8.95, 47.75], [5.53, 8.99, 47.63], [5.53, 7.17, 47.04], [1.22, 8.95, 46.84], [2.76, 8.94, 46.3], [3.04, 7.16, 45.85], [4.85, 8.96, 45.4], [5.14, 7.17, 44.95], [0.53, 7.18, 44.42], [2.36, 8.94, 44.2], [2.36, 7.1, 43.62], [4.2, 7.17, 43.51], [5.92, 9.03, 42.11], [2.02, 7.07, 42.09], [3.74, 8.93, 40.68], [5.58, 8.98, 40.57], [5.59, 7.14, 39.97], [1.28, 8.86, 39.82], [2.79, 8.97, 39.24], [3.08, 7.16, 38.78], [4.9, 8.94, 38.36], [5.19, 7.13, 37.9], [0.55, 7.24, 37.32], [2.4, 8.96, 37.17], [2.4, 7.12, 36.57], [4.24, 7.17, 36.46], [5.96, 9.03, 35.05], [2.05, 7.07, 35.04], [3.76, 8.94, 33.63], [5.6, 8.98, 33.54], [5.6, 7.16, 32.92], [1.28, 8.93, 32.73], [2.81, 8.93, 32.2], [3.11, 7.15, 31.74], [4.94, 8.94, 31.26], [5.25, 7.15, 30.88], [0.62, 7.15, 30.31], [2.46, 8.93, 30.12], [2.48, 7.15, 29.54], [4.3, 7.15, 29.4], [2.09, 7.14, 28.0], [5.93, 12.58, 49.13], [3.68, 12.53, 47.75], [5.53, 12.57, 47.63], [5.53, 10.75, 47.04], [1.22, 12.52, 46.84], [2.76, 12.52, 46.3], [3.04, 10.74, 45.85], [4.85, 12.54, 45.4], [5.14, 10.75, 44.95], [0.53, 10.75, 44.42], [2.36, 12.52, 44.2], [2.36, 10.68, 43.62], [4.2, 10.75, 43.51], [5.92, 12.61, 42.11], [2.02, 10.65, 42.09], [3.74, 12.51, 40.68], [5.58, 12.56, 40.57], [5.59, 10.72, 39.97], [1.28, 12.43, 39.82], [2.79, 12.55, 39.24], [3.08, 10.74, 38.78], [4.9, 12.52, 38.36], [5.19, 10.71, 37.9], [0.55, 10.82, 37.32], [2.4, 12.53, 37.17], [2.4, 10.7, 36.57], [4.24, 10.75, 36.46], [5.96, 12.61, 35.05], [2.05, 10.65, 35.04], [3.76, 12.51, 33.63], [5.61, 12.57, 33.54], [5.6, 10.74, 32.92], [1.28, 12.51, 32.73], [2.81, 12.52, 32.21], [3.11, 10.73, 31.73], [4.93, 12.52, 31.26], [5.25, 10.73, 30.92], [0.62, 10.74, 30.36], [2.45, 12.52, 30.14], [2.53, 10.73, 29.6], [4.31, 10.74, 29.39], [2.02, 10.75, 28.1]], "relaxed_positions_A": [[0.0, 2.29, 6.87], [3.08, 4.88, 6.88], [3.07, 2.06, 7.24], [0.0, 7.16, 7.22], [0.01, 5.11, 7.25], [3.08, 2.07, 9.28], [6.15, 5.1, 9.29], [3.07, 2.05, 11.33], [3.07, 0.01, 11.34], [6.15, 5.12, 11.34], [6.15, 2.17, 11.45], [3.07, 5.0, 11.46], [3.07, 2.16, 14.28], [0.0, 4.99, 14.29], [6.15, 2.04, 14.39], [3.07, 7.15, 14.4], [3.07, 5.1, 14.41], [0.0, 2.05, 16.44], [3.07, 5.11, 16.45], [6.15, 2.05, 18.49], [6.15, 0.01, 18.5], [3.07, 5.12, 18.5], [3.07, 2.17, 18.61], [6.15, 5.0, 18.61], [0.0, 2.16, 21.43], [3.07, 4.99, 21.44], [3.07, 2.03, 21.49], [0.01, 7.15, 21.52], [0.0, 5.11, 21.53], [3.08, 2.04, 23.53], [6.1, 5.08, 23.57], [3.09, 2.02, 25.53], [3.02, 14.3, 25.59], [6.04, 5.12, 25.57], [5.81, 2.31, 26.85], [2.99, 4.99, 25.84], [3.08, 9.45, 6.87], [0.01, 12.04, 6.88], [6.15, 9.22, 7.24], [3.08, 0.01, 7.22], [3.08, 12.27, 7.25], [0.0, 9.23, 9.28], [3.07, 12.26, 9.29], [6.15, 9.21, 11.33], [6.15, 7.16, 11.34], [3.07, 12.27, 11.34], [3.07, 9.32, 11.45], [6.15, 12.15, 11.46], [0.0, 9.32, 14.28], [3.07, 12.14, 14.29], [3.07, 9.2, 14.39], [6.15, 14.3, 14.4], [0.0, 12.26, 14.41], [3.07, 9.21, 16.44], [6.15, 12.26, 16.45], [3.07, 9.21, 18.49], [3.07, 7.16, 18.5], [6.15, 12.27, 18.5], [6.15, 9.32, 18.61], [3.07, 12.15, 18.61], [3.07, 9.32, 21.43], [0.0, 12.14, 21.44], [0.0, 9.19, 21.52], [3.07, 14.31, 21.48], [3.07, 12.27, 21.5], [6.1, 9.22, 23.57], [3.07, 12.26, 23.54], [6.04, 9.18, 25.57], [6.05, 7.15, 25.63], [3.08, 12.28, 25.53], [2.99, 9.31, 25.84], [5.82, 11.99, 26.84], [5.97, 1.83, 49.14], [3.71, 1.77, 47.76], [5.57, 1.81, 47.64], [5.57, -0.01, 47.04], [1.26, 1.77, 46.84], [2.79, 1.76, 46.31], [3.08, -0.02, 45.85], [4.88, 1.78, 45.4], [5.18, -0.0, 44.96], [0.56, -0.0, 44.42], [2.39, 1.76, 44.21], [2.4, 14.23, 43.62], [4.24, -0.01, 43.52], [5.96, 1.85, 42.11], [2.05, 14.21, 42.1], [3.77, 1.76, 40.69], [5.61, 1.8, 40.58], [5.62, 14.28, 39.98], [1.32, 1.68, 39.83], [2.83, 1.79, 39.24], [3.12, -0.01, 38.79], [4.94, 1.76, 38.36], [5.22, 14.27, 37.91], [0.59, 0.07, 37.33], [2.43, 1.78, 37.18], [2.44, 14.25, 36.58], [4.28, -0.01, 36.46], [5.99, 1.85, 35.06], [2.09, 14.21, 35.04], [3.77, 1.78, 33.64], [5.64, 1.81, 33.54], [5.61, 0.0, 32.94], [1.3, 1.78, 32.74], [2.84, 1.78, 32.21], [3.13, 14.3, 31.73], [4.92, 1.78, 31.3], [5.22, 14.31, 30.88], [0.6, 14.31, 30.33], [2.46, 1.77, 30.13], [2.46, 14.31, 29.56], [4.29, 14.31, 29.37], [1.94, 14.31, 28.04], [5.97, 5.41, 49.14], [3.71, 5.35, 47.76], [5.57, 5.39, 47.64], [5.57, 3.57, 47.04], [1.26, 5.35, 46.84], [2.79, 5.34, 46.31], [3.08, 3.56, 45.85], [4.88, 5.36, 45.4], [5.18, 3.58, 44.96], [0.56, 3.58, 44.42], [2.39, 5.34, 44.21], [2.4, 3.5, 43.62], [4.24, 3.57, 43.52], [5.96, 5.43, 42.11], [2.05, 3.47, 42.1], [3.77, 5.33, 40.69], [5.61, 5.38, 40.58], [5.62, 3.54, 39.98], [1.32, 5.26, 39.83], [2.83, 5.37, 39.24], [3.12, 3.56, 38.79], [4.94, 5.34, 38.36], [5.22, 3.53, 37.91], [0.59, 3.64, 37.33], [2.43, 5.36, 37.18], [2.44, 3.52, 36.58], [4.28, 3.57, 36.46], [5.99, 5.43, 35.06], [2.09, 3.47, 35.04], [3.77, 5.35, 33.64], [5.64, 5.4, 33.54], [5.61, 3.58, 32.94], [1.3, 5.36, 32.74], [2.84, 5.36, 32.21], [3.13, 3.57, 31.73], [4.93, 5.37, 31.3], [5.24, 3.58, 30.91], [0.62, 3.56, 30.34], [2.47, 5.36, 30.12], [2.48, 3.57, 29.6], [4.31, 3.56, 29.4], [2.02, 3.55, 28.08], [5.97, 8.98, 49.14], [3.71, 8.93, 47.76], [5.57, 8.97, 47.64], [5.57, 7.15, 47.04], [1.26, 8.92, 46.84], [2.79, 8.92, 46.31], [3.08, 7.14, 45.85], [4.88, 8.94, 45.4], [5.18, 7.15, 44.96], [0.56, 7.15, 44.42], [2.39, 8.92, 44.21], [2.4, 7.08, 43.62], [4.24, 7.15, 43.52], [5.96, 9.01, 42.11], [2.05, 7.05, 42.1], [3.77, 8.91, 40.69], [5.61, 8.96, 40.58], [5.62, 7.12, 39.98], [1.32, 8.84, 39.83], [2.83, 8.95, 39.24], [3.12, 7.14, 38.79], [4.94, 8.92, 38.36], [5.22, 7.11, 37.91], [0.59, 7.22, 37.33], [2.43, 8.94, 37.18], [2.44, 7.1, 36.58], [4.28, 7.15, 36.46], [5.99, 9.01, 35.06], [2.09, 7.05, 35.04], [3.77, 8.93, 33.64], [5.64, 8.97, 33.54], [5.61, 7.16, 32.94], [1.3, 8.93, 32.74], [2.84, 8.93, 32.21], [3.14, 7.15, 31.73], [4.93, 8.94, 31.3], [5.24, 7.15, 30.87], [0.62, 7.15, 30.3], [2.47, 8.94, 30.12], [2.45, 7.15, 29.54], [4.3, 7.15, 29.41], [2.09, 7.15, 27.99], [5.97, 12.56, 49.14], [3.71, 12.5, 47.76], [5.57, 12.55, 47.64], [5.57, 10.73, 47.04], [1.26, 12.5, 46.84], [2.79, 12.5, 46.31], [3.08, 10.71, 45.85], [4.88, 12.51, 45.4], [5.18, 10.73, 44.96], [0.56, 10.73, 44.42], [2.39, 12.5, 44.21], [2.4, 10.66, 43.62], [4.24, 10.73, 43.52], [5.96, 12.58, 42.11], [2.05, 10.63, 42.1], [3.77, 12.49, 40.69], [5.61, 12.54, 40.58], [5.62, 10.7, 39.98], [1.32, 12.41, 39.83], [2.83, 12.53, 39.24], [3.12, 10.72, 38.79], [4.94, 12.5, 38.36], [5.22, 10.69, 37.91], [0.59, 10.8, 37.33], [2.43, 12.51, 37.18], [2.44, 10.68, 36.58], [4.28, 10.73, 36.46], [5.99, 12.58, 35.06], [2.09, 10.63, 35.04], [3.77, 12.51, 33.64], [5.64, 12.55, 33.54], [5.61, 10.74, 32.94], [1.3, 12.52, 32.74], [2.84, 12.52, 32.21], [3.13, 10.73, 31.73], [4.92, 12.52, 31.3], [5.24, 10.73, 30.91], [0.62, 10.74, 30.34], [2.46, 12.53, 30.13], [2.48, 10.73, 29.6], [4.31, 10.74, 29.4], [2.02, 10.75, 28.08]], "largest_force_eV_per_A": 0.021}, "notes_on_the_results": {"warnings": ["In r²SCAN's narrower gaps the two crystals' bands overlap, so charge that passes between them may make the offsets too small."]}, "run_times": ["structure search with the learned potential PET-MAD and D3 (240 atoms): 403 s on 16 vCPUs (Intel Xeon).", "r²SCAN+rVV10 potentials and edges of a bulk crystal in our DFT code, 2 runs (12 to 14 atoms): 6 to 8 s each on 16 vCPUs (AMD EPYC).", "HSE06 band edges of a bulk crystal in our DFT code, 2 runs (12 to 14 atoms): 11 to 19 s each on 16 vCPUs (AMD EPYC).", "r²SCAN+rVV10 relaxation of a slab in our DFT code, 3 runs (72 to 240 atoms): 85 to 1,466 s each on 16 vCPUs (AMD EPYC, Intel Xeon).", "r²SCAN+rVV10 single point of a slab in our DFT code, 3 runs (72 to 240 atoms): 58 to 463 s each on 16 vCPUs (Intel Xeon)."]}